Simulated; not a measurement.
{"material": "P6₃/mmc Tm(0001) on R-3 MgPSe₃(0001)", "family": "metals on semiconductors and insulators", "design": {"substrate": "MgPSe3", "film": "Tm", "fit": 1}, "method": "One abrupt interface between two stoichiometric slabs in vacuum, at 0 K, with the film strained to the substrate. Indices are on the axes of each space group's standard setting. Each crystal was relaxed beforehand in r²SCAN+rVV10 in VASP. The learned potential PET-MAD ranked its faces and endings, and with D3 chose the arrangement, and but for magnetic metals and some other magnets set the film's thinning and inner displacements and each slab's far face, which DFT holds as they are. r²SCAN+rVV10 in our DFT code (PAW, 480 eV, dipole correction) relaxed up to 6 Å on each side of the interface, and the same atoms of each slab alone, for up to three pairs of endings. The values are those of the pair with the highest work of separation less the cost of its two cuts, which is the potential's less what the bare slabs gain in DFT. Band edges are those of the unstrained bulk crystals in HSE06, plus any spin–orbit shift from r²SCAN in VASP, lined up by the atoms' potentials in each slab's middle, and followed to the interface along any field there.", "check_against_measurements": {"summary": "The barriers were compared with published measurements on 249 pairs, whatever face was measured and with a pair's two barriers related by its measured gap, and were 0.45 eV off for electrons and 0.53 for holes (root mean square), with the largest misses on wide gaps. Their differences between two substrates under one metal beat predicting none, though for electrons only narrowly without the gaps of over 5 eV, but those between two metals on one substrate didn't: they were 0.44 eV off against 0.38, though 70% of those measured at 0.2 eV or more had the right sign. The works were compared with those of 62 pairs, mostly from liquid drops on ceramics or glass and then raised by 28% (the median by which the solid metals' calculated surface energies exceed their liquids' measured surface tensions), and were 0.76 J/m² too high on average, most of all on nitrides, SiC and diamond, and their differences were worse than predicting none (1.04 against 0.54 J/m²). The dipole is unchecked. Where two metals' barriers were calculated to differ by 0.65 eV or more, the measured difference was typically a third of that, so a ranking of metals is the calculation's, and may not hold in real contacts. The 25 electron barriers that were calculated at 0.6 eV or less, with 1.5 eV or more for holes, were 0.5 eV too low on average. About a fifth of the library was added after this comparison: most of its magnets, ordered alloys and semimetals, every crystal of over 24 atoms, and those with Pr, Nd or a noble gas. Eleven electron barriers with those metals, seven of them Cr's, were then 0.77 eV off, or 0.43 without Cr on BN, which was 2.2 eV too low. Three more were stopped unfinished.", "properties": {"electron barrier": {"bar": "missed, with an error in a change of substrate of 0.63 eV, against a bar of 0.40 and 1.31 for predicting no change", "least_change_taken_as_resolved": "0.65 eV"}, "hole barrier": {"bar": "missed, with an error in a change of substrate of 0.80 eV, against a bar of 0.40 and 1.71 for predicting no change", "least_change_taken_as_resolved": "0.8 eV"}}, "failed": {"a barrier's change between two metals on one substrate": "an error of 0.44 eV, against a bar of 0.40 and 0.38 for predicting no change", "work of separation": "an error in a change of 1.04 J/m², against a bar of 0.45 and 0.54 for predicting no change"}}, "known_limit": "Against measurements of liquid metals on crystals with a gap, this method's works of separation did worse than predicting no change. They are those of ideal, clean faces, and can be many times the measured ones, above all on diamond, SiC and nitrides. Where our DFT code holds a lanthanide's 4f shell in the core, it uses pslibrary's PAW files with an added f projector. That projector was set by agreement with VASP, so a repeat in VASP isn't wholly independent. Our DFT code often warns that a k-mesh, which is shifted off Γ, lacks the crystal's symmetry. For 107 bulk crystals with that warning, the HSE06 gaps were within 0.1 eV of VASP's. Its effect on the slabs is untested.", "warnings": ["The 4f electrons of Tm are held in the core, as for a trivalent atom, by pslibrary's PAW files with an added f projector that was set by agreement with VASP.", "Nothing tests how far the two crystals would react in time, or whether this interface could be grown. Other faces, endings or oxygen contents can give very different values."], "caution": "Some of these results are doubtful; see the notes after them.", "substrate": {"formula": "MgPSe3", "space_group": "R-3", "lattice_lengths_A": [6.392, 6.392, 20.19], "face": "(0001)", "cells_in_the_ending": 1, "outer_planes_before_relaxing": "Se₃, P at 0.6 Å, Mg₂ at 1.7 Å, P at 2.8 Å", "on_the_relaxed_bare_face": "each element's outermost atom lies at a depth of 0.0 Å for Se, 0.6 Å for P and 1.7 Å for Mg", "hse06_gap_eV": 3.0, "r2scan_rvv10_gap_without_spin_orbit_coupling_eV": 2.45, "spin_orbit_coupling_included": true, "bare_ionisation_energy_eV": 6.61, "bare_electron_affinity_eV": 3.61}, "film": {"formula": "Tm", "space_group": "P6_3/mmc", "lattice_lengths_A": [3.548, 3.548, 5.491], "face": "(0001)", "cells_in_the_ending": 1, "outer_planes_before_relaxing": "Tm, Tm at 2.7 Å", "note": "The lattice lengths are the unstrained crystal's, and the bare levels the strained film's.", "bare_work_function_eV": 3.43}, "fit": "13 cells of Tm(0001) on 4 of MgPSe₃(0001), with [7-5-20] along [1-210], in 141.5 Å² and 185 atoms; the film is strained by −0.1% and −0.1% in the plane and +0.1% along its normal", "values": {"electron_barrier_eV": 1.59, "hole_barrier_eV": 1.42, "work_of_separation_J_per_m2": 2.74, "shortest_distance_across_A": 2.59, "interface_dipole_eV": -1.77}, "standard_errors": {}, "definitions": {"electron_barrier_eV": "The substrate's conduction edge less the Fermi level.", "hole_barrier_eV": "The Fermi level less the substrate's valence edge.", "work_of_separation_J_per_m2": "The energy to part the interface into two relaxed slabs, with the film still strained.", "shortest_distance_across_A": "The shortest distance between an atom of the substrate and one of the film.", "interface_dipole_eV": "How far joining raises the film's levels against the substrate's, from where a common vacuum level puts them."}, "search": ["the learned potential PET-MAD, with D3's dispersion, relaxed 32 placings, and has a work of separation of 2.58 J/m² for this one", "MgPSe₃ ends, before relaxing and in one cell of its face, in Se₃, P at 0.6 Å, Mg₂ at 1.7 Å, P at 2.8 Å", "Tm ends, before relaxing and in one cell of its face, in Tm, Tm at 2.7 Å", "the potential has no spin, and was given Y in place of Tm"], "other_endings": [], "bonding": "shortest distance across 2.59 Å (Tm–Se, the film's atom first); contacts within 1.17 times their covalent radii and 0.7 Å of both atoms' shortest: Tm–Se 25.4 per nm² at 2.59–3.22 Å, Tm–P 7.8 per nm² at 2.70–3.33 Å", "structure": {"cell_A": [[12.784, 0.0, 0.0], [-6.392, 11.071, 0.0], [0.0, 0.0, 44.8]], "symbols": "Se Se Se P Mg Mg P Se Se Se Se Se Se P Mg Mg P Se Se Se Se Se Se P Mg Mg P Se Se Se Se Se Se P Mg Mg P Se Se Se Se Se Se P Mg Mg P Se Se Se Se Se Se P Mg Mg P Se Se Se Se Se Se P Mg Mg P Se Se Se Se Se Se P Mg Mg P Se Se Se Se Se Se P Mg Mg P Se Se Se Se Se Se P Mg Mg P Se Se Se Se Se Se P Mg Mg P Se Se Se Se Se Se P Mg Mg P Se Se Se Tm Tm Tm Tm Tm Tm Tm Tm Tm Tm Tm Tm Tm Tm Tm Tm Tm Tm Tm Tm Tm Tm Tm Tm Tm Tm Tm Tm Tm Tm Tm Tm Tm Tm Tm Tm Tm Tm Tm Tm Tm Tm Tm Tm Tm Tm Tm Tm Tm Tm Tm Tm Tm Tm Tm Tm Tm Tm Tm Tm Tm Tm Tm Tm Tm", "substrate_atoms": 120, "positions_from_the_learned_potential_A": [[4.24, 3.67, 7.08], [4.25, 0.02, 7.08], [1.08, 1.84, 7.08], [3.19, 1.84, 7.68], [-0.0, 3.69, 8.78], [12.78, 0.0, 8.8], [3.2, 1.85, 9.89], [2.15, 0.02, 10.5], [2.13, 3.67, 10.5], [5.3, 1.86, 10.5], [1.04, 1.84, 13.78], [-2.12, 3.72, 13.78], [1.09, 5.51, 13.78], [0.0, 0.0, 14.39], [3.2, 1.85, 15.47], [0.0, 3.69, 15.52], [3.2, 5.54, 16.6], [2.16, 3.7, 17.21], [5.32, 1.82, 17.21], [2.11, 0.02, 17.21], [0.97, 5.52, 20.48], [1.07, 1.93, 20.58], [10.68, 3.62, 20.37], [-0.07, 3.7, 21.18], [3.25, 5.45, 21.74], [3.23, 1.88, 22.15], [-0.41, 3.85, 23.42], [11.66, 1.71, 23.71], [-1.86, 6.82, 23.89], [1.8, 3.77, 23.84], [1.05, 9.21, 7.08], [1.05, 5.55, 7.08], [-2.11, 7.37, 7.08], [-0.0, 7.38, 7.68], [-3.2, 9.23, 8.78], [9.58, 5.54, 8.8], [-0.0, 7.38, 9.89], [-1.05, 5.55, 10.5], [-1.06, 9.2, 10.5], [2.11, 7.39, 10.5], [-2.16, 7.37, 13.78], [-5.32, 9.26, 13.78], [-2.11, 11.05, 13.78], [-3.2, 5.54, 14.39], [-0.0, 7.38, 15.47], [-3.2, 9.23, 15.52], [-0.0, 11.07, 16.6], [-1.04, 9.23, 17.21], [2.12, 7.35, 17.21], [-1.09, 5.56, 17.21], [4.2, 0.01, 20.6], [-2.14, 7.52, 20.37], [-5.19, 9.27, 20.63], [-3.09, 9.23, 21.46], [6.54, 0.11, 21.74], [-0.03, 7.45, 21.93], [-2.73, 8.95, 24.17], [7.66, 7.33, 24.08], [2.09, 0.24, 24.03], [-0.86, 10.33, 24.11], [10.64, 3.67, 7.08], [10.64, 0.02, 7.08], [7.48, 1.84, 7.08], [9.59, 1.84, 7.68], [6.39, 3.69, 8.78], [6.39, 0.0, 8.8], [9.59, 1.85, 9.89], [8.54, 0.02, 10.5], [8.52, 3.67, 10.5], [11.7, 1.86, 10.5], [7.43, 1.84, 13.78], [4.27, 3.72, 13.78], [7.48, 5.51, 13.78], [6.39, 0.0, 14.39], [9.59, 1.85, 15.47], [6.39, 3.69, 15.52], [9.59, 5.54, 16.6], [8.55, 3.7, 17.21], [11.71, 1.82, 17.21], [8.5, 0.02, 17.21], [7.48, 5.35, 20.32], [7.52, 1.95, 20.27], [4.43, 3.56, 20.52], [6.53, 3.61, 21.46], [9.57, 5.56, 21.78], [9.49, 1.83, 22.0], [6.16, 5.52, 23.96], [4.62, 2.73, 24.25], [3.99, 6.26, 24.18], [9.06, 4.14, 23.99], [7.44, 9.21, 7.08], [7.45, 5.55, 7.08], [4.28, 7.37, 7.08], [6.39, 7.38, 7.68], [3.19, 9.23, 8.78], [3.19, 5.54, 8.8], [6.39, 7.38, 9.89], [5.34, 5.55, 10.5], [5.33, 9.2, 10.5], [8.5, 7.39, 10.5], [4.23, 7.37, 13.78], [1.07, 9.26, 13.78], [4.28, 11.05, 13.78], [3.2, 5.54, 14.39], [6.39, 7.38, 15.47], [3.2, 9.23, 15.52], [6.39, 11.07, 16.6], [5.36, 9.23, 17.21], [8.51, 7.35, 17.21], [5.3, 5.56, 17.21], [4.25, 10.88, 20.77], [4.2, 7.46, 20.48], [1.25, 9.2, 20.59], [3.22, 9.11, 21.75], [-6.3, 11.05, 22.1], [6.42, 7.2, 21.67], [3.49, 10.58, 24.75], [1.13, 7.47, 24.28], [7.79, 1.25, 24.01], [5.41, 9.3, 24.77], [7.77, 0.01, 37.72], [6.31, 1.43, 34.94], [7.79, 0.0, 32.04], [6.23, 1.46, 29.07], [1.28, 10.96, 26.41], [2.37, 7.68, 37.72], [0.9, 9.09, 34.94], [2.38, 7.67, 32.04], [0.95, 9.05, 29.18], [2.89, 8.07, 26.13], [-1.08, 8.53, 37.72], [-2.54, 9.94, 34.94], [-1.06, 8.52, 32.04], [-2.47, 9.89, 29.1], [-0.91, 8.42, 26.3], [3.35, 4.27, 37.72], [1.88, 5.68, 34.94], [3.36, 4.26, 32.04], [1.87, 5.74, 28.99], [3.42, 4.33, 26.26], [-0.09, 5.12, 37.72], [-1.56, 6.54, 34.94], [-0.08, 5.11, 32.04], [-1.55, 6.44, 29.05], [0.08, 5.33, 25.77], [9.25, 5.97, 37.72], [7.78, 7.39, 34.94], [9.26, 5.97, 32.04], [7.85, 7.42, 29.13], [9.3, 5.98, 26.08], [4.33, 0.87, 37.72], [2.86, 2.28, 34.94], [4.34, 0.86, 32.04], [2.81, 2.32, 29.04], [4.19, 0.76, 26.14], [0.89, 1.72, 37.72], [-0.58, 3.13, 34.94], [0.9, 1.71, 32.04], [-0.65, 3.07, 28.85], [0.85, 1.86, 25.93], [10.23, 2.57, 37.72], [8.76, 3.98, 34.94], [10.24, 2.56, 32.04], [8.69, 3.97, 28.98], [10.06, 2.34, 25.91], [6.79, 3.42, 37.72], [5.32, 4.83, 34.94], [6.8, 3.41, 32.04], [5.34, 4.81, 29.13], [6.83, 3.36, 25.67], [-4.52, 9.38, 37.72], [-5.99, 10.79, 34.94], [-4.51, 9.37, 32.04], [-5.75, 10.84, 29.3], [-4.66, 9.39, 26.11], [4.82, 10.23, 37.72], [9.75, 0.58, 34.94], [4.84, 10.22, 32.04], [9.6, 0.67, 29.4], [4.91, 10.62, 27.12], [5.81, 6.83, 37.72], [4.34, 8.24, 34.94], [5.82, 6.82, 32.04], [4.39, 8.23, 29.33], [5.9, 6.84, 26.42]], "relaxed_positions_A": [[4.24, 3.67, 7.08], [4.25, 0.02, 7.08], [1.08, 1.84, 7.08], [3.19, 1.84, 7.68], [-0.0, 3.69, 8.78], [12.78, 0.0, 8.8], [3.2, 1.85, 9.89], [2.15, 0.02, 10.5], [2.13, 3.67, 10.5], [5.3, 1.86, 10.5], [1.04, 1.84, 13.78], [-2.12, 3.72, 13.78], [1.09, 5.51, 13.78], [0.0, 0.0, 14.39], [3.2, 1.85, 15.47], [0.0, 3.69, 15.52], [3.2, 5.54, 16.6], [2.16, 3.7, 17.21], [5.32, 1.82, 17.21], [2.11, 0.02, 17.21], [0.92, 5.51, 20.58], [1.06, 1.94, 20.61], [10.67, 3.63, 20.49], [-0.08, 3.69, 21.33], [3.19, 5.44, 21.83], [3.22, 1.87, 22.19], [-0.41, 3.81, 23.66], [11.64, 1.63, 23.76], [-1.82, 6.8, 24.12], [1.84, 3.76, 23.94], [1.05, 9.21, 7.08], [1.05, 5.55, 7.08], [-2.11, 7.37, 7.08], [-0.0, 7.38, 7.68], [-3.2, 9.23, 8.78], [9.58, 5.54, 8.8], [-0.0, 7.38, 9.89], [-1.05, 5.55, 10.5], [-1.06, 9.2, 10.5], [2.11, 7.39, 10.5], [-2.16, 7.37, 13.78], [-5.32, 9.26, 13.78], [-2.11, 11.05, 13.78], [-3.2, 5.54, 14.39], [0.0, 7.38, 15.47], [-3.2, 9.23, 15.52], [0.0, 11.07, 16.6], [-1.04, 9.23, 17.21], [2.12, 7.35, 17.21], [-1.09, 5.56, 17.21], [4.13, 0.01, 20.58], [-2.19, 7.52, 20.47], [-5.28, 9.29, 20.5], [-3.24, 9.25, 21.5], [6.42, 0.05, 21.74], [-0.1, 7.44, 22.01], [-2.63, 8.93, 24.44], [7.7, 7.29, 24.1], [2.07, 0.25, 24.09], [-0.76, 10.26, 24.21], [10.64, 3.67, 7.08], [10.64, 0.02, 7.08], [7.48, 1.84, 7.08], [9.59, 1.84, 7.68], [6.39, 3.69, 8.78], [6.39, 0.0, 8.8], [9.59, 1.85, 9.89], [8.54, 0.02, 10.5], [8.52, 3.67, 10.5], [11.7, 1.86, 10.5], [7.43, 1.84, 13.78], [4.27, 3.72, 13.78], [7.48, 5.51, 13.78], [6.39, 0.0, 14.39], [9.59, 1.85, 15.47], [6.39, 3.69, 15.52], [9.59, 5.54, 16.6], [8.55, 3.7, 17.21], [11.71, 1.82, 17.21], [8.5, 0.02, 17.21], [7.44, 5.37, 20.39], [7.49, 1.91, 20.36], [4.39, 3.58, 20.57], [6.49, 3.62, 21.49], [9.54, 5.57, 21.85], [9.5, 1.8, 22.02], [6.23, 5.45, 24.1], [4.71, 2.71, 24.31], [4.07, 6.27, 24.23], [9.07, 4.18, 24.1], [7.44, 9.21, 7.08], [7.45, 5.55, 7.08], [4.28, 7.37, 7.08], [6.39, 7.38, 7.68], [3.19, 9.23, 8.78], [3.19, 5.54, 8.8], [6.39, 7.38, 9.89], [5.34, 5.55, 10.5], [5.33, 9.2, 10.5], [8.5, 7.39, 10.5], [4.23, 7.37, 13.78], [1.07, 9.26, 13.78], [4.28, 11.05, 13.78], [3.2, 5.54, 14.39], [6.39, 7.38, 15.47], [3.2, 9.23, 15.52], [6.39, 11.07, 16.6], [5.36, 9.23, 17.21], [8.51, 7.35, 17.21], [5.3, 5.56, 17.21], [4.19, 10.89, 20.73], [4.16, 7.43, 20.52], [1.2, 9.16, 20.63], [3.2, 9.11, 21.74], [-6.33, 11.04, 22.04], [6.42, 7.29, 21.68], [3.29, 10.71, 24.72], [1.17, 7.34, 24.33], [7.84, 1.23, 24.17], [5.4, 9.28, 24.81], [7.83, 0.03, 37.46], [6.36, 1.44, 34.67], [7.84, 0.02, 31.77], [6.23, 1.48, 29.02], [1.29, 11.04, 26.57], [2.42, 7.69, 37.46], [0.95, 9.11, 34.67], [2.43, 7.68, 31.77], [1.03, 9.06, 29.11], [2.91, 8.17, 26.05], [-1.02, 8.54, 37.46], [-2.49, 9.96, 34.67], [-1.01, 8.54, 31.77], [-2.41, 9.9, 29.01], [-0.75, 8.39, 26.38], [3.4, 4.29, 37.46], [1.93, 5.7, 34.67], [3.41, 4.28, 31.77], [1.96, 5.74, 28.95], [3.48, 4.34, 26.24], [-0.04, 5.14, 37.46], [-1.51, 6.55, 34.67], [-0.03, 5.13, 31.77], [-1.5, 6.45, 29.05], [0.08, 5.29, 25.91], [9.3, 5.99, 37.46], [7.83, 7.4, 34.67], [9.31, 5.98, 31.77], [7.88, 7.45, 29.05], [9.3, 6.01, 26.16], [4.38, 0.88, 37.46], [2.92, 2.29, 34.67], [4.4, 0.87, 31.77], [2.86, 2.34, 28.95], [4.2, 0.73, 26.08], [0.94, 1.73, 37.46], [-0.53, 3.14, 34.67], [0.95, 1.72, 31.77], [-0.6, 3.11, 28.78], [0.84, 1.91, 25.96], [10.28, 2.58, 37.46], [8.82, 4.0, 34.67], [10.3, 2.57, 31.77], [8.74, 3.98, 28.93], [10.13, 2.43, 25.91], [6.84, 3.43, 37.46], [5.37, 4.85, 34.67], [6.86, 3.43, 31.77], [5.4, 4.83, 29.02], [6.85, 3.37, 25.83], [-4.47, 9.4, 37.46], [-5.93, 10.81, 34.67], [-4.45, 9.39, 31.77], [-5.72, 10.86, 29.14], [-4.75, 9.4, 26.05], [4.88, 10.25, 37.46], [9.8, 0.59, 34.67], [4.89, 10.24, 31.77], [9.64, 0.72, 29.27], [4.87, 10.67, 27.0], [5.86, 6.84, 37.46], [4.39, 8.25, 34.67], [5.87, 6.83, 31.77], [4.43, 8.27, 29.2], [5.91, 6.87, 26.43]], "largest_force_eV_per_A": 0.073}, "notes_on_the_results": {"warnings": ["The joined cell has rearranged, moving an atom of P in MgPSe₃ by 2.0 Å, and another search could end elsewhere.", "The crystals have begun to react or mix, and the values include that. These atoms have lost at least half of their shortest bonds to their own crystal, and are bonded to the other: 2 P of MgPSe₃ (from P to Tm), 4 Se of MgPSe₃ (from P to Tm) and 1 P of MgPSe₃ (from Se to Tm)."]}, "run_times": ["structure search with the learned potential PET-MAD and D3 (185 atoms): 619 s on 16 vCPUs (AMD EPYC).", "r²SCAN+rVV10 potentials and edges of a bulk crystal in our DFT code (10 atoms): 7 s on 16 vCPUs (AMD EPYC).", "HSE06 band edges of a bulk crystal in our DFT code (10 atoms): 19 s on 16 vCPUs (Intel Xeon).", "r²SCAN+rVV10 relaxation of a slab in our DFT code, 3 runs (65 to 185 atoms): 77 to 1,870 s each on 16 vCPUs (AMD EPYC, Intel Xeon).", "r²SCAN+rVV10 single point of a slab in our DFT code (185 atoms): 533 s on 60 vCPUs (Intel Xeon).", "r²SCAN+rVV10 single point of a slab in our DFT code, 2 runs (65 to 120 atoms): 207 to 267 s each on 16 vCPUs (AMD EPYC)."]}